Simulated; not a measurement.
{"material": "Pm-3m ThRh₃(111) on P-3m1 ZrS₂(0001)", "family": "metals on semiconductors and insulators", "design": {"substrate": "ZrS2", "film": "ThRh3", "fit": 1}, "method": "One abrupt interface between two stoichiometric slabs in vacuum, at 0 K, with the film strained to the substrate. Each crystal was relaxed beforehand in r²SCAN+rVV10 in VASP. The learned potential PET-MAD ranked its faces and endings, and with D3 chose the arrangement, and but for a ferromagnet set the film's thinning and inner displacements and each slab's far face, which DFT holds as they are. r²SCAN+rVV10 in our DFT code (PAW, 480 eV, dipole correction) relaxed up to 6 Å on each side of the interface, and the same atoms of each slab alone, for up to three pairs of endings. The values are those of the pair with the highest work of separation less what its two cuts cost in the potential. Band edges are those of the unstrained bulk crystals in HSE06, plus any spin–orbit shift from r²SCAN in VASP, lined up by the atoms' potentials in each slab's middle, and followed to the interface along any field there.", "check_against_measurements": {"summary": "The barriers were compared with published measurements on 249 pairs, whatever face was measured and with a pair's two barriers related by its measured gap, and were 0.45 eV off for electrons and 0.53 for holes (root mean square), with the largest misses on wide gaps. Their differences between two substrates under one metal beat predicting none, though for electrons only narrowly without the gaps of over 5 eV, but those between two metals on one substrate didn't: they were 0.44 eV off against 0.38, though 70% of those measured at 0.2 eV or more had the right sign. The works were compared with those of 62 pairs, mostly from liquid drops on ceramics or glass and then raised by 28% (the median by which the solid metals' calculated surface energies exceed their liquids' measured surface tensions), and were 0.76 J/m² too high on average, most of all on nitrides, SiC and diamond, and their differences were worse than predicting none (1.04 against 0.54 J/m²). The dipole is unchecked. Where two metals' barriers were calculated to differ by 0.65 eV or more, the measured difference was typically a third of that, so a ranking of metals is the calculation's, and may not hold in real contacts. The 25 electron barriers that were calculated at 0.6 eV or less, with 1.5 eV or more for holes, were 0.5 eV too low on average. About a fifth of the library was added after this comparison: most of its magnets, ordered alloys and semimetals, every crystal of over 24 atoms, and those with Pr, Nd or a noble gas. Eleven electron barriers with those metals, seven of them Cr's, were then 0.77 eV off, or 0.43 without Cr on BN, which was 2.2 eV too low. Three more were stopped unfinished.", "properties": {"electron barrier": {"bar": "missed, with an error in a change of substrate of 0.63 eV, against a bar of 0.40 and 1.31 for predicting no change", "least_change_taken_as_resolved": "0.65 eV"}, "hole barrier": {"bar": "missed, with an error in a change of substrate of 0.80 eV, against a bar of 0.40 and 1.71 for predicting no change", "least_change_taken_as_resolved": "0.8 eV"}}, "failed": {"a barrier's change between two metals on one substrate": "an error of 0.44 eV, against a bar of 0.40 and 0.38 for predicting no change", "work of separation": "an error in a change of 1.04 J/m², against a bar of 0.45 and 0.54 for predicting no change"}}, "known_limit": "Against measurements of liquid metals on crystals with a gap, this method's works of separation did worse than predicting no change. They are those of ideal, clean faces, and can be many times the measured ones, above all on diamond, SiC and nitrides.", "warnings": ["Nothing tests whether the two crystals would react, or whether this interface could be grown. Other faces, endings or oxygen contents can give very different values."], "caution": "Some of these results are doubtful; see the notes after them.", "substrate": {"formula": "ZrS2", "space_group": "P-3m1", "lattice_lengths_A": [3.678, 3.678, 5.856], "face": "(0001)", "cells_in_the_ending": 1, "outer_planes_before_relaxing": "S, Zr at 1.4 Å, S at 2.9 Å", "hse06_gap_eV": 1.67, "spin_orbit_coupling_included": true, "bare_ionisation_energy_eV": 6.84, "bare_electron_affinity_eV": 5.17}, "film": {"formula": "ThRh3", "space_group": "Pm-3m", "lattice_lengths_A": [4.095, 4.095, 4.095], "face": "(111)", "cells_in_the_ending": 1, "outer_planes_before_relaxing": "ThRh₃, ThRh₃ at 2.4 Å", "bare_work_function_eV": 3.86}, "fit": "3 cells of ThRh₃(111) on 7 of ZrS₂(0001), with [1-21] along [5-4-10], in 82.0 Å² and 144 atoms; the film is strained by −3.0% and −3.0% in the plane and +2.6% along its normal", "values": {"electron_barrier_eV": 0.24, "hole_barrier_eV": 1.43, "work_of_separation_J_per_m2": 1.59, "shortest_distance_across_A": 2.28, "interface_dipole_eV": -1.55}, "standard_errors": {"electron_barrier_eV": 0.2, "hole_barrier_eV": 0.2}, "definitions": {"electron_barrier_eV": "The substrate's conduction edge less the Fermi level.", "hole_barrier_eV": "The Fermi level less the substrate's valence edge.", "work_of_separation_J_per_m2": "The energy to part the interface into two relaxed slabs, with the film still strained.", "shortest_distance_across_A": "The shortest distance between an atom of the substrate and one of the film.", "interface_dipole_eV": "How far joining raises the film's levels against the substrate's, from where a common vacuum level puts them.", "standard_errors": "Rough allowances for tied endings, a field in a slab or charge in r²SCAN's bands. They aren't statistical, and leave out the method's own error."}, "search": ["the learned potential PET-MAD, with D3's dispersion, relaxed 32 placings, and has a work of separation of 1.77 J/m² for this one", "ZrS₂ ends, before relaxing and in one cell of its face, in S, Zr at 1.4 Å, S at 2.9 Å", "ThRh₃ ends, before relaxing and in one cell of its face, in ThRh₃, ThRh₃ at 2.4 Å"], "other_endings": [], "bonding": "shortest distance across 2.28 Å (Rh–S, the film's atom first); contacts within 1.17 times their covalent radii and 0.7 Å of both atoms' shortest: Rh–S 11.0 per nm² at 2.28–2.65 Å, Th–S 4.9 per nm² at 2.74–3.00 Å", "structure": {"cell_A": [[-1.839, 9.555, 0.0], [-7.356, -6.37, 0.0], [0.0, 0.0, 46.08]], "symbols": "S Zr S S Zr S S Zr S S Zr S S Zr S S Zr S S Zr S S Zr S S Zr S S Zr S S Zr S S Zr S S Zr S S Zr S S Zr S S Zr S S Zr S S Zr S S Zr S S Zr S S Zr S S Zr S S Zr S S Zr S S Zr S S Zr S S Zr S S Zr S Th Rh Rh Rh Th Rh Rh Rh Th Rh Rh Rh Th Rh Rh Rh Th Rh Rh Rh Th Rh Rh Rh Th Rh Rh Rh Th Rh Rh Rh Th Rh Rh Rh Th Rh Rh Rh Th Rh Rh Rh Th Rh Rh Rh Th Rh Rh Rh Th Rh Rh Rh Th Rh Rh Rh", "substrate_atoms": 84, "positions_from_the_learned_potential_A": [[-3.68, -2.13, 6.87], [-5.52, -3.2, 8.31], [-5.52, -1.07, 9.74], [-3.68, -2.12, 12.66], [-5.52, -3.19, 14.1], [-5.52, -1.06, 15.54], [-3.68, -2.12, 18.52], [-5.52, -3.19, 19.96], [-5.52, -1.06, 21.4], [-3.72, -2.14, 24.55], [-5.47, -3.21, 26.12], [-5.71, -0.9, 27.35], [-5.52, 1.05, 6.87], [-7.36, -0.01, 8.31], [-7.36, 2.12, 9.74], [-5.52, 1.06, 12.66], [-7.36, -0.0, 14.1], [-7.36, 2.12, 15.54], [-5.52, 1.06, 18.52], [-7.36, -0.0, 19.96], [-7.36, 2.12, 21.4], [-5.36, 1.09, 24.32], [-7.33, -0.04, 25.4], [-7.44, 2.07, 26.82], [-1.84, 1.05, 6.87], [-3.68, -0.01, 8.31], [-3.68, 2.12, 9.74], [-1.84, 1.06, 12.66], [-3.68, -0.0, 14.1], [-3.68, 2.12, 15.54], [-1.84, 1.06, 18.52], [-3.68, -0.0, 19.96], [-3.68, 2.12, 21.4], [-1.99, 1.09, 24.27], [-3.67, 0.0, 25.92], [-3.62, 2.19, 27.33], [-3.68, 4.24, 6.87], [-5.52, 3.17, 8.31], [-5.52, 5.3, 9.74], [-3.68, 4.25, 12.66], [-5.52, 3.19, 14.1], [-5.52, 5.31, 15.54], [-3.68, 4.25, 18.52], [-5.52, 3.19, 19.96], [-5.52, 5.31, 21.4], [-3.67, 4.33, 24.36], [-5.45, 3.23, 25.76], [-5.38, 5.19, 27.47], [-7.36, 4.24, 6.87], [-1.84, 9.54, 8.31], [-7.36, -4.25, 9.74], [-7.36, 4.25, 12.66], [0.0, 0.0, 14.1], [-7.36, -4.25, 15.54], [-7.36, 4.25, 18.52], [0.0, 0.0, 19.96], [-7.36, -4.25, 21.4], [-7.25, 4.41, 24.39], [-0.04, 0.05, 25.4], [-7.48, -4.41, 27.21], [-7.36, -2.13, 6.87], [-1.84, 3.17, 8.31], [-1.84, 5.3, 9.74], [-7.36, -2.12, 12.66], [-1.84, 3.19, 14.1], [-1.84, 5.31, 15.54], [-7.36, -2.12, 18.52], [-1.84, 3.19, 19.96], [-1.84, 5.31, 21.4], [-7.21, -2.29, 24.35], [-1.82, 3.2, 25.69], [-1.63, 5.39, 27.18], [-1.84, 7.42, 6.87], [-3.68, 6.36, 8.31], [-1.84, -1.07, 9.74], [-1.84, 7.43, 12.66], [-3.68, 6.37, 14.1], [-1.84, -1.06, 15.54], [-1.84, 7.43, 18.52], [-3.68, 6.37, 19.96], [-1.84, -1.06, 21.4], [-1.96, 7.35, 24.22], [-3.69, 6.38, 25.95], [-1.66, -0.96, 27.23], [-6.86, -0.77, 39.21], [-3.2, 2.39, 38.94], [-4.11, -0.22, 38.94], [-5.92, 1.88, 38.94], [-7.47, 2.41, 36.63], [-5.65, 0.28, 36.63], [-4.72, 2.96, 36.62], [-8.37, -0.25, 36.62], [-4.41, 1.35, 34.24], [-8.09, -1.83, 34.24], [-7.17, 0.82, 34.24], [-5.32, -1.3, 34.23], [-6.85, -0.78, 31.84], [-3.19, 2.41, 31.81], [-4.09, -0.25, 31.81], [-5.94, 1.89, 31.84], [-7.49, 2.4, 29.53], [-5.66, 0.28, 29.45], [-6.52, -2.36, 29.39], [-8.51, -0.24, 29.45], [-1.34, 0.29, 39.21], [-5.04, -2.92, 38.94], [-7.78, 4.03, 38.94], [-7.75, -3.43, 38.94], [-1.96, 3.47, 36.63], [-7.49, -5.03, 36.63], [-6.56, -2.35, 36.62], [-2.86, 0.81, 36.62], [-6.25, -3.96, 34.24], [-2.57, -0.77, 34.24], [-1.65, 1.88, 34.24], [-9.0, 2.94, 34.23], [-1.36, 0.29, 31.85], [-5.02, -2.9, 31.8], [-7.78, 4.01, 31.86], [-7.78, -3.42, 31.82], [-1.93, 3.46, 29.42], [-7.41, -4.94, 29.47], [-2.88, 8.25, 29.44], [-2.98, 0.82, 29.4], [-5.02, 4.53, 39.21], [-8.72, 1.33, 38.94], [-2.27, 5.09, 38.94], [-4.08, 7.19, 38.94], [-3.8, -1.83, 36.63], [-3.81, 5.59, 36.63], [-2.88, 8.27, 36.62], [-6.53, 5.06, 36.62], [-2.57, 6.66, 34.24], [-6.25, 3.48, 34.24], [-5.33, 6.13, 34.24], [-3.48, 4.0, 34.23], [-5.01, 4.55, 31.82], [-8.71, 1.34, 31.85], [-2.28, 5.06, 31.81], [-4.1, 7.18, 31.81], [-3.75, -1.83, 29.4], [-3.82, 5.59, 29.28], [-4.74, 2.84, 29.4], [-6.61, 5.08, 29.4]], "relaxed_positions_A": [[-3.68, -2.13, 6.87], [-5.52, -3.2, 8.31], [-5.52, -1.07, 9.74], [-3.68, -2.12, 12.66], [-5.52, -3.19, 14.1], [-5.52, -1.06, 15.54], [-3.68, -2.12, 18.52], [-5.52, -3.19, 19.96], [-5.52, -1.06, 21.4], [-3.72, -2.15, 24.55], [-5.44, -3.2, 26.19], [-5.71, -0.87, 27.39], [-5.52, 1.05, 6.87], [-7.36, -0.01, 8.31], [-7.36, 2.12, 9.74], [-5.52, 1.06, 12.66], [-7.36, 0.0, 14.1], [-7.36, 2.12, 15.54], [-5.52, 1.06, 18.52], [-7.36, 0.0, 19.96], [-7.36, 2.12, 21.4], [-5.36, 1.09, 24.33], [-7.33, -0.03, 25.4], [-7.41, 2.07, 26.84], [-1.84, 1.05, 6.87], [-3.68, -0.01, 8.31], [-3.68, 2.12, 9.74], [-1.84, 1.06, 12.66], [-3.68, 0.0, 14.1], [-3.68, 2.12, 15.54], [-1.84, 1.06, 18.52], [-3.68, 0.0, 19.96], [-3.68, 2.12, 21.4], [-1.97, 1.07, 24.27], [-3.67, -0.03, 25.92], [-3.6, 2.2, 27.31], [-3.68, 4.24, 6.87], [-5.52, 3.17, 8.31], [-5.52, 5.3, 9.74], [-3.68, 4.25, 12.66], [-5.52, 3.19, 14.1], [-5.52, 5.31, 15.54], [-3.68, 4.25, 18.52], [-5.52, 3.19, 19.96], [-5.52, 5.31, 21.4], [-3.66, 4.33, 24.33], [-5.45, 3.28, 25.77], [-5.35, 5.17, 27.52], [-7.36, 4.24, 6.87], [-1.84, 9.54, 8.31], [-7.36, -4.25, 9.74], [-7.36, 4.25, 12.66], [0.0, 0.0, 14.1], [-7.36, -4.25, 15.54], [-7.36, 4.25, 18.52], [0.0, 0.0, 19.96], [-7.36, -4.25, 21.4], [-7.28, 4.42, 24.41], [-0.02, 0.03, 25.47], [-7.49, -4.4, 27.22], [-7.36, -2.13, 6.87], [-1.84, 3.17, 8.31], [-1.84, 5.3, 9.74], [-7.36, -2.12, 12.66], [-1.84, 3.19, 14.1], [-1.84, 5.31, 15.54], [-7.36, -2.12, 18.52], [-1.84, 3.19, 19.96], [-1.84, 5.31, 21.4], [-7.19, -2.28, 24.36], [-1.82, 3.2, 25.62], [-1.62, 5.37, 27.17], [-1.84, 7.42, 6.87], [-3.68, 6.36, 8.31], [-1.84, -1.07, 9.74], [-1.84, 7.43, 12.66], [-3.68, 6.37, 14.1], [-1.84, -1.06, 15.54], [-1.84, 7.43, 18.52], [-3.68, 6.37, 19.96], [-1.84, -1.06, 21.4], [-1.95, 7.37, 24.24], [-3.72, 6.38, 25.96], [-1.66, -0.96, 27.27], [-6.87, -0.78, 39.25], [-3.22, 2.39, 38.98], [-4.12, -0.22, 38.98], [-5.93, 1.87, 38.98], [-7.49, 2.41, 36.67], [-5.66, 0.28, 36.67], [-4.73, 2.96, 36.66], [-8.39, -0.25, 36.66], [-4.42, 1.35, 34.28], [-8.1, -1.84, 34.28], [-7.18, 0.82, 34.28], [-5.34, -1.31, 34.27], [-6.87, -0.8, 31.84], [-3.21, 2.41, 31.86], [-4.11, -0.25, 31.87], [-5.95, 1.88, 31.88], [-7.5, 2.4, 29.55], [-5.65, 0.3, 29.49], [-6.52, -2.34, 29.39], [-8.51, -0.25, 29.47], [-1.35, 0.28, 39.25], [-5.05, -2.92, 38.98], [-7.8, 4.03, 38.98], [-7.77, -3.44, 38.98], [-1.97, 3.47, 36.67], [-7.5, -5.03, 36.67], [-6.57, -2.35, 36.66], [-2.87, 0.81, 36.66], [-6.26, -3.96, 34.28], [-2.58, -0.78, 34.28], [-1.67, 1.88, 34.28], [-9.02, 2.94, 34.27], [-1.38, 0.29, 31.87], [-5.03, -2.91, 31.86], [-7.8, 4.01, 31.89], [-7.79, -3.43, 31.87], [-1.94, 3.46, 29.45], [-7.4, -4.94, 29.51], [-2.87, 8.23, 29.49], [-2.93, 0.83, 29.47], [-5.03, 4.53, 39.25], [-8.73, 1.33, 38.98], [-2.28, 5.09, 38.98], [-4.09, 7.18, 38.98], [-3.81, -1.84, 36.67], [-3.82, 5.59, 36.67], [-2.89, 8.27, 36.66], [-6.55, 5.06, 36.66], [-2.59, 6.66, 34.28], [-6.26, 3.47, 34.28], [-5.34, 6.13, 34.28], [-3.5, 4.0, 34.27], [-5.03, 4.54, 31.84], [-8.73, 1.33, 31.87], [-2.28, 5.06, 31.85], [-4.11, 7.18, 31.87], [-3.75, -1.82, 29.46], [-3.81, 5.58, 29.35], [-4.76, 2.86, 29.43], [-6.62, 5.09, 29.41]], "largest_force_eV_per_A": 0.033}, "notes_on_the_results": {"warnings": ["The Fermi level has reached r²SCAN's own conduction band, whose carriers hold it back, so the barriers are less sure. The edges are read just behind the relaxed atoms."]}, "run_times": ["structure search with the learned potential PET-MAD and D3 (144 atoms): 172 s on 16 vCPUs (AMD EPYC).", "r²SCAN+rVV10 potentials and edges of a bulk crystal in our DFT code (3 atoms): 11 s on 16 vCPUs (Intel Xeon).", "HSE06 band edges of a bulk crystal in our DFT code (3 atoms): 8 s on 16 vCPUs (AMD EPYC).", "r²SCAN+rVV10 relaxation of a slab in our DFT code, 3 runs (60 to 144 atoms): 39 to 752 s each on 16 vCPUs (AMD EPYC, Intel Xeon).", "r²SCAN+rVV10 single point of a slab in our DFT code (144 atoms): 307 s on 60 vCPUs (AMD EPYC).", "r²SCAN+rVV10 single point of a slab in our DFT code, 2 runs (60 to 84 atoms): 77 to 80 s each on 16 vCPUs (AMD EPYC)."]}